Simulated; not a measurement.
{"solid": "IrF4", "about": "A crystal that was tested as a rival to conductors in their atomic layer deposition. It may be unstable, or no solid at these temperatures. It was relaxed from a database's structure, with no shaking. No other forms were searched, so this needn't be the lowest or the usual one.", "method": "Plane-wave PAW DFT, with no Hubbard U or spin–orbit coupling. rev-vdW-DF2 made the structures, and the other functionals are single points on those. Each energy had a search for lower electronic states, and is extrapolated to no smearing. optB88-vdW is close kin to rev-vdW-DF2, so their agreement shows little, and RPBE has no dispersion, which leaves layered and molecular crystals strained or unbound. Every functional's thermal terms come from rev-vdW-DF2's harmonic phonons (by phonopy), at a fixed volume, with no electronic, magnetic or configurational entropy. Melting, sublimation and other changes of phase are ignored.", "lab_check": "This sort of solid hasn't been checked against measurements here.", "formation_in_eV_an_atom": {"from": "solid Ir and F₂ as an ideal gas at 1 bar", "static_energy": {"rev-vdW-DF2": -1.431, "r²SCAN+rVV10": -1.595, "optB88-vdW": -1.52, "RPBE": -1.271}, "agreement_on_that": "The methods agree on the sign, and range over 0.32 eV an atom, or 22% of their mean.", "enthalpy_at_298_K": {"rev-vdW-DF2": -1.414, "r²SCAN+rVV10": -1.577, "optB88-vdW": -1.503, "RPBE": -1.254}, "free_energy_at_200_°C": {"rev-vdW-DF2": -1.103, "r²SCAN+rVV10": -1.266, "optB88-vdW": -1.192, "RPBE": -0.942}, "free_energy_at_300_°C": {"rev-vdW-DF2": -1.039, "r²SCAN+rVV10": -1.203, "optB88-vdW": -1.128, "RPBE": -0.879}, "free_energy_at_400_°C": {"rev-vdW-DF2": -0.976, "r²SCAN+rVV10": -1.14, "optB88-vdW": -1.065, "RPBE": -0.816}}, "in_rev-vdW-DF2": {"space_group": "Fdd2 (43)", "volume_in_Å³_an_atom": 12.95, "shortest_distances_in_Å": {"F–F": 2.727, "F–Ir": 1.88}, "structure": {"cell": {"a_Å": 5.627, "b_Å": 5.479, "c_Å": 6.738, "alpha": 53.651, "beta": 51.657, "gamma": 74.692}, "fractional_positions": "Ir 0.7440 0.7440 0.2560; Ir 0.9940 0.9940 0.5060; F 0.5678 0.9771 0.7633; F 0.9771 0.5678 0.6918; F 0.9666 0.0339 0.2076; F 0.0339 0.9666 0.7919; F 0.4581 0.0424 0.2161; F 0.0424 0.4581 0.2834; F 0.4867 0.5582 0.6822; F 0.5582 0.4867 0.2729"}, "phonons": {"atoms_in_the_supercell": 40, "highest_in_cm⁻¹_with_no_LO–TO_splitting": 646, "zero_point_energy_in_eV_an_atom": 0.056, "entropy_at_298_K_in_J/K_a_mole_of_formula_units": 122.3}}, "Kohn–Sham_gap_in_eV_on_the_k-mesh,_which_can_miss_the_band_edges_or_a_crossing": {"rev-vdW-DF2": 0.0, "r²SCAN+rVV10": 0.3, "optB88-vdW": 0.0, "RPBE": 0.0}, "moments_in_μB": {"rev-vdW-DF2": {"largest_on_an_atom": 0.65, "net_a_formula_unit": 1.0}, "r²SCAN+rVV10": {"largest_on_an_atom": 0.68, "net_a_formula_unit": 1.0}, "optB88-vdW": {"largest_on_an_atom": 0.65, "net_a_formula_unit": 1.0}, "RPBE": {"largest_on_an_atom": 0.65, "net_a_formula_unit": 1.0}}, "doubts": ["Only collinear magnetic orders that fit this cell were searched. Without a U these functionals describe such a salt's open d shells poorly."], "run_times": ["rev-vdW-DF2 relaxation of a crystal, 2 runs (10 atoms): 10 to 14 s each on 16 vCPUs (AMD EPYC).", "rev-vdW-DF2 single point, with a search for lower electronic states, 2 runs (10 atoms): 21 to 36 s each on 16 vCPUs (AMD EPYC).", "r²SCAN+rVV10 single point, with a search for lower electronic states (10 atoms): 22 s on 16 vCPUs (AMD EPYC).", "optB88-vdW single point, with a search for lower electronic states (10 atoms): 22 s on 16 vCPUs (AMD EPYC).", "RPBE single point, with a search for lower electronic states (10 atoms): 18 s on 16 vCPUs (AMD EPYC).", "rev-vdW-DF2 forces for phonopy's finite displacements, in the DFT code (40 atoms): 69 s on 16 vCPUs (AMD EPYC)."]}